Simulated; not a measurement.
{"formula": "Ra2PuN3", "space_group": "Cmcm", "property": "effective masses", "method": {"name": "r²SCAN without spin–orbit coupling or phonons, as the bare bands' conductivity masses, averaged over each edge's carriers at 300 K", "program": "The DFT code and BoltzTraP2 26.3.1", "known_error": "We have no test on magnets or on f bands, whose masses depend strongly on the functional."}, "notes": ["A carrier's mass is the harmonic mean over directions.", "The distance to the next band is the least at one k-point, among the states within 0.1 eV of the edge.", "The moments are held in their order, which a real crystal may have lost at 300 K. Another order, even of nearly the same energy, can halve or double a heavy mass.", "In reality an actinide's 5f bands are much changed by spin–orbit coupling and by correlation, which are left out, so the figures for any edge that is made of them are only a rough guide.", "The remaining notes are on the crystal's structure and ground state.", "Nearly all the compounds of Ra from which the hull is built are copies of like elements' compounds, so a missing competing phase is likelier than usual.", "A partly filled 5f shell has several states in r²SCAN, and a calculation can end in one that is up to 0.1 eV per atom above the lowest, with another gap and another ranking of the magnetic orders.", "r²SCAN puts the filled 5f levels of plutonium too high and the empty ones too low, so the real gap may be much wider than r²SCAN's.", "With spin–orbit coupling a gap in r²SCAN is usually too narrow, so it needn't be nearer the real one than the gap without.", "r²SCAN can choose the wrong magnetic order, or give one to a crystal that really has none."], "caution": "Some of these results are doubtful; see the notes after them.", "values": {"electron_mass_mₑ": 0.77, "electron_masses_by_direction_mₑ": {"along b": 0.43, "along c": 0.85, "along a": 2.5}, "electron_density_of_states_mass_mₑ": 0.92, "effective_density_of_conduction_states_at_300_K_per_cm3": 2.2e+19, "distance_to_the_next_conduction_band_of_its_spin_eV": 0.0, "hole_mass_mₑ": 1.2, "hole_masses_by_direction_mₑ": {"along a": 0.86, "along c": 1.0, "along b": 2.7}, "hole_density_of_states_mass_mₑ": 1.2, "effective_density_of_valence_states_at_300_K_per_cm3": 3.5e+19, "distance_to_the_next_valence_band_of_its_spin_eV": 0.08}, "structure": {"cell": {"a": 13.97, "b": 6.127, "c": 6.282}, "sites": [["Ra", "8g", 0.1504, 0.2252, 0.25], ["Pu", "4c", 0, 0.7518, 0.25], ["N", "4a", 0, 0, 0], ["N", "8g", 0.139, 0.7201, 0.25]], "relaxed_in": "r²SCAN", "starting_structure": "a guess, made by putting other elements into another crystal's structure, with its cell estimated from like compounds, by learned potentials and a fit to DFT's volumes"}, "ground_state": {"method": "r²SCAN", "program": "dft", "energy_above_hull_meV_per_atom": 0, "magnetic_order": "antiferromagnetic"}, "notes_on_the_results": {"notes": ["The gap of these bands, 0.48 eV, is well under HSE06's, 0.89, so their edges may be other states than the real ones, or have other shapes.", "The magnetic cell is twice as large as the crystal's primitive cell. That folds the bands, so the next band can be the same one, brought from another wavevector.", "The remaining notes are on the crystal's structure and ground state.", "The ground state's moments on plutonium are the spins alone, without the orbital moments that spin–orbit coupling brings. The real moments on plutonium, and their order, may be quite different, or they may vanish.", "The ground state's band edges weren't searched for again with spin–orbit coupling, so its gap with that may be too wide."]}, "run_times": {"this_property": ["r²SCAN single point with band energies, 6 runs (24 atoms, 72 k-points, spin-polarised): from 40 s (bands at 27 k-points) to 8.7 min (bands at 320 k-points) on 16 vCPUs, summing to 27 min.", "BoltzTraP2, band interpolation and Boltzmann transport (24 atoms, 22 bands, 366 irreducible k-points): 11 s on 4 vCPUs (AMD EPYC).", "Together these used 7.2 vCPU-hours."]}}